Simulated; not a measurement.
{"material": "P6₃/mmc YSF(0001) on P2₁/c BaO₂H₂(001)", "family": "junctions of semiconductors and insulators", "design": {"substrate": "BaO2H2", "film": "YSF", "fit": 1}, "method": "One abrupt interface between two stoichiometric slabs in vacuum, at 0 K, with the film strained to the substrate. Indices are on the axes of each space group's standard setting. Each crystal was relaxed beforehand in r²SCAN+rVV10 in VASP. The learned potential PET-MAD ranked its faces and endings, and with D3 chose the arrangement, and but for magnetic metals and some other magnets set the film's thinning and inner displacements and each slab's far face, which DFT holds as they are. r²SCAN+rVV10 in our DFT code (PAW, 480 eV, dipole correction) relaxed up to 6 Å on each side of the interface, and the same atoms of each slab alone, for up to three pairs of endings. The values are those of the pair with the highest work of separation less the cost of its two cuts, which is the potential's less what the bare slabs gain in DFT. Band edges are those of the unstrained bulk crystals in HSE06, plus any spin–orbit shift from r²SCAN in VASP, lined up by the atoms' potentials in each slab's middle, and followed to the interface along any field there.", "check_against_measurements": {"summary": "The valence offsets were compared with published measurements on 103 pairs, whatever face was measured, and the conduction offsets on 40, many of them derived from measured gaps. They were 0.91 and 0.93 eV off (root mean square). Half of the valence offsets were within 0.38 eV, but 19 missed by over 1 eV, and the worst by 3.9 eV. Sorted afterwards, those with a face that is said to be made neutral by a partly filled plane, or with a warning of a field, did no better than predicting no change, and those with a gap of over 6 eV were about 1.2 eV off. The work and the dipole are unchecked. About a fifth of the library was added after this comparison: most of its magnets, ordered alloys and semimetals, every crystal of over 24 atoms, and those with Pr, Nd or a noble gas.", "properties": {"valence offset": {"bar": "missed, with a mean error in a change of 0.92 eV, against a bar of 0.35 and 1.76 for predicting no change", "least_change_taken_as_resolved": "0.95 eV"}, "conduction offset": {"bar": "missed, with a mean error in a change of 0.70 eV, against a bar of 0.35 and 1.42 for predicting no change", "least_change_taken_as_resolved": "0.95 eV"}}}, "warnings": ["Only those faces of BaO₂H₂ that have small cells were tried, so it may have one of lower energy.", "Nothing tests how far the two crystals would react in time, or whether this interface could be grown. Other faces, endings or oxygen contents can give very different values."], "caution": "Some of these results are doubtful; see the notes after them.", "substrate": {"formula": "BaO2H2", "space_group": "P2_1/c", "lattice_lengths_A": [6.698, 7.79, 10.963], "face": "(001)", "cells_in_the_ending": 1, "outer_planes_before_relaxing": "BaO, BaO₂H₃ at 0.7 Å, O at 0.9 Å, H at 1.5 Å", "on_the_relaxed_bare_face": "each element's outermost atom lies at a depth of 0.0 Å for H, 0.5 Å for Ba and 0.7 Å for O", "hse06_gap_eV": 6.48, "r2scan_rvv10_gap_without_spin_orbit_coupling_eV": 5.38, "spin_orbit_coupling_included": true, "bare_ionisation_energy_eV": 5.57, "bare_electron_affinity_eV": -0.91}, "film": {"formula": "YSF", "space_group": "P6_3/mmc", "lattice_lengths_A": [4.027, 4.027, 16.708], "face": "(0001)", "cells_in_the_ending": 2, "outer_planes_before_relaxing": "YF₂, S₂ at 2.7 Å", "on_the_relaxed_bare_face": "each element's outermost atom lies at a depth of 0.0 Å for F, 0.9 Å for Y and 2.8 Å for S", "note": "The lattice lengths are the unstrained crystal's, and the bare levels the strained film's.", "hse06_gap_eV": 3.53, "r2scan_rvv10_gap_without_spin_orbit_coupling_eV": 2.94, "spin_orbit_coupling_included": true, "bare_ionisation_energy_eV": 7.53, "bare_electron_affinity_eV": 4.0}, "fit": "4 cells of YSF(0001) on 1 of BaO₂H₂(001), with [10-10] along [100], in 52.2 Å² and 152 atoms; the film is strained by −3.3% and −4.0% in the plane and +1.8% along its normal", "values": {"valence_offset_eV": 0.69, "conduction_offset_eV": -2.25, "work_of_separation_J_per_m2": 1.22, "shortest_distance_across_A": 1.93, "interface_dipole_eV": 2.66, "alignment": "straddling (type I), with the lower conduction edge in YSF and the higher valence edge in YSF"}, "standard_errors": {}, "definitions": {"valence_offset_eV": "The film's valence edge less the substrate's.", "conduction_offset_eV": "The film's conduction edge less the substrate's.", "work_of_separation_J_per_m2": "The energy to part the interface into two relaxed slabs, with the film still strained.", "shortest_distance_across_A": "The shortest distance between an atom of the substrate and one of the film.", "interface_dipole_eV": "How far joining raises the film's levels against the substrate's, from where a common vacuum level puts them."}, "search": ["the learned potential PET-MAD, with D3's dispersion, relaxed 32 placings, and has a work of separation of 1.25 J/m² for this one", "BaO₂H₂ ends, before relaxing and in one cell of its face, in BaO, BaO₂H₃ at 0.7 Å, O at 0.9 Å, H at 1.5 Å", "YSF(0001) is made neutral by a partly filled outer plane, and ends, before relaxing and in 2 cells of its face, in YF₂, S₂ at 2.7 Å"], "other_endings": [], "bonding": "shortest distance across 1.93 Å (F–H, the film's atom first); contacts within 1.17 times their covalent radii and 0.7 Å of both atoms' shortest: Y–O 3.8 per nm² at 2.17–2.19 Å, F–Ba 7.7 per nm² at 2.66–2.80 Å", "structure": {"cell_A": [[6.698, 0.0, 0.0], [0.0, 7.79, 0.0], [0.0, 0.0, 57.6]], "symbols": "Ba O H O H O Ba H O H H O H Ba O H O H O Ba Ba O H O H O Ba H O H H O H Ba O H O H O Ba Ba O H O H O Ba H O H H O H Ba O H O H O Ba Ba O H O H O Ba H O H H O H Ba O H O H O Ba F Y F S S Y Y S S Y F F Y F F S S Y Y S S Y F F Y F F S S Y Y S S Y F F F Y F S S Y Y S S Y F F Y F F S S Y Y S S Y F F Y F F S S Y Y S S Y F F", "substrate_atoms": 80, "positions_from_the_learned_potential_A": [[0.3, 3.86, 6.56], [5.08, 5.3, 7.02], [2.41, 5.72, 6.83], [2.83, 3.45, 6.83], [3.63, 4.01, 6.73], [1.81, 6.32, 7.29], [3.43, 0.97, 7.19], [4.5, 5.84, 7.57], [5.99, 1.44, 7.12], [0.14, 1.23, 7.55], [3.02, 6.61, 8.47], [3.84, 6.79, 8.99], [5.29, 2.0, 8.89], [6.56, 6.75, 9.06], [1.49, 1.17, 9.04], [6.12, 3.7, 9.2], [0.35, 3.96, 9.23], [1.09, 2.04, 9.14], [4.64, 2.25, 9.58], [2.96, 4.28, 9.73], [3.24, 0.4, 11.11], [1.5, 6.21, 11.27], [5.09, 6.04, 11.62], [5.85, 0.05, 11.62], [0.06, 7.48, 11.65], [4.71, 5.15, 11.75], [6.33, 2.77, 11.76], [0.91, 5.74, 11.88], [2.3, 2.83, 11.97], [3.12, 2.74, 12.52], [6.0, 5.05, 12.95], [0.12, 4.96, 13.5], [1.51, 2.05, 13.59], [2.79, 5.03, 13.71], [4.41, 2.64, 13.72], [2.36, 0.31, 13.82], [3.27, 7.74, 13.84], [4.03, 1.75, 13.85], [0.91, 1.57, 14.19], [5.88, 7.4, 14.41], [6.19, 3.5, 15.68], [4.46, 5.47, 15.9], [1.34, 5.64, 16.24], [2.09, 3.85, 16.25], [3.0, 4.21, 16.27], [0.96, 6.54, 16.37], [2.58, 1.13, 16.38], [3.85, 5.94, 16.5], [5.25, 1.07, 16.59], [6.06, 1.15, 17.14], [2.25, 6.64, 17.57], [3.06, 6.72, 18.12], [4.46, 1.85, 18.21], [5.73, 6.66, 18.33], [0.66, 1.25, 18.34], [5.31, 3.58, 18.44], [6.22, 3.94, 18.47], [0.28, 2.15, 18.47], [3.88, 2.36, 18.8], [2.12, 4.3, 19.04], [2.58, 0.41, 20.3], [0.68, 6.18, 20.5], [4.51, 5.86, 21.28], [5.27, 0.59, 21.35], [6.09, 0.24, 21.0], [3.89, 5.42, 20.69], [5.51, 3.23, 21.1], [0.01, 6.1, 21.2], [1.53, 2.91, 21.26], [1.58, 2.41, 22.09], [5.53, 4.99, 23.67], [6.02, 5.18, 22.87], [6.52, 2.92, 24.59], [2.1, 5.14, 22.81], [3.32, 2.68, 23.92], [2.03, 0.11, 23.55], [2.7, 0.12, 22.85], [3.11, 1.87, 23.4], [0.29, 2.08, 24.68], [5.25, 0.06, 23.98], [3.23, 4.54, 51.03], [2.04, 6.48, 50.66], [0.85, 0.65, 51.04], [5.36, 4.59, 48.09], [2.04, 6.54, 48.14], [3.2, 4.59, 46.57], [6.45, 6.54, 46.64], [4.26, 6.54, 45.09], [0.91, 0.7, 45.09], [4.26, 6.54, 42.35], [3.15, 4.59, 42.36], [5.38, 4.59, 42.35], [0.92, 0.7, 42.35], [6.5, 6.54, 42.36], [2.03, 6.54, 42.35], [4.26, 6.54, 39.62], [0.91, 0.7, 39.62], [3.15, 4.59, 38.1], [6.5, 6.54, 38.1], [5.38, 4.59, 36.59], [2.03, 6.54, 36.59], [5.38, 4.59, 33.85], [3.14, 4.59, 33.85], [4.26, 6.54, 33.86], [2.03, 6.54, 33.85], [6.49, 6.54, 33.85], [0.91, 0.7, 33.86], [5.44, 4.54, 31.1], [2.03, 6.56, 31.12], [3.16, 4.56, 29.7], [6.5, 6.53, 29.62], [4.27, 6.5, 28.14], [0.96, 0.63, 27.95], [2.15, 2.41, 25.76], [0.89, 6.99, 24.81], [3.19, 0.49, 25.72], [3.23, 0.65, 51.03], [2.04, 2.59, 50.66], [0.85, 4.54, 51.04], [5.36, 0.7, 48.09], [2.04, 2.64, 48.14], [3.2, 0.7, 46.57], [6.45, 2.64, 46.64], [4.26, 2.64, 45.09], [0.91, 4.59, 45.09], [4.26, 2.64, 42.35], [3.15, 0.7, 42.36], [5.38, 0.7, 42.35], [0.92, 4.59, 42.35], [6.5, 2.64, 42.36], [2.03, 2.64, 42.35], [4.26, 2.64, 39.62], [0.91, 4.59, 39.62], [3.15, 0.7, 38.1], [6.5, 2.64, 38.1], [5.38, 0.7, 36.59], [2.03, 2.65, 36.59], [5.38, 0.7, 33.85], [3.14, 0.7, 33.85], [4.26, 2.64, 33.86], [2.03, 2.64, 33.85], [6.49, 2.64, 33.85], [0.91, 4.59, 33.86], [5.41, 0.73, 31.07], [1.95, 2.6, 31.09], [3.16, 0.71, 29.6], [6.46, 2.62, 29.46], [4.16, 2.68, 28.0], [0.97, 4.61, 28.09], [2.27, 6.37, 26.31], [1.65, 4.48, 25.32], [3.81, 5.82, 24.89]], "relaxed_positions_A": [[0.3, 3.86, 6.56], [5.08, 5.3, 7.02], [2.41, 5.72, 6.83], [2.83, 3.45, 6.83], [3.63, 4.01, 6.73], [1.81, 6.32, 7.29], [3.43, 0.97, 7.19], [4.5, 5.84, 7.57], [5.99, 1.44, 7.12], [0.14, 1.23, 7.55], [3.02, 6.61, 8.47], [3.84, 6.79, 8.99], [5.29, 2.0, 8.89], [6.56, 6.75, 9.06], [1.49, 1.17, 9.04], [6.12, 3.7, 9.2], [0.35, 3.96, 9.23], [1.09, 2.04, 9.14], [4.64, 2.25, 9.58], [2.96, 4.28, 9.73], [3.24, 0.4, 11.11], [1.5, 6.21, 11.27], [5.09, 6.04, 11.62], [5.85, 0.05, 11.62], [0.06, 7.48, 11.65], [4.71, 5.15, 11.75], [6.33, 2.77, 11.76], [0.91, 5.74, 11.88], [2.3, 2.83, 11.97], [3.12, 2.74, 12.52], [6.0, 5.05, 12.95], [0.12, 4.96, 13.5], [1.51, 2.05, 13.59], [2.79, 5.03, 13.71], [4.41, 2.64, 13.72], [2.36, 0.31, 13.82], [3.27, 7.74, 13.84], [4.03, 1.75, 13.85], [0.91, 1.57, 14.19], [5.88, 7.4, 14.41], [6.19, 3.5, 15.68], [4.46, 5.47, 15.9], [1.34, 5.64, 16.24], [2.09, 3.85, 16.25], [3.0, 4.21, 16.27], [0.96, 6.54, 16.37], [2.58, 1.13, 16.38], [3.85, 5.94, 16.5], [5.25, 1.07, 16.59], [6.06, 1.15, 17.14], [2.25, 6.64, 17.57], [3.06, 6.72, 18.12], [4.46, 1.85, 18.21], [5.73, 6.66, 18.33], [0.66, 1.25, 18.34], [5.31, 3.58, 18.44], [6.22, 3.94, 18.47], [0.28, 2.15, 18.47], [3.88, 2.36, 18.81], [2.13, 4.3, 19.02], [2.57, 0.41, 20.29], [0.69, 6.18, 20.51], [4.51, 5.84, 21.29], [5.25, 0.57, 21.32], [6.08, 0.19, 21.0], [3.89, 5.39, 20.7], [5.52, 3.2, 21.07], [0.0, 6.07, 21.18], [1.52, 2.9, 21.25], [1.59, 2.41, 22.08], [5.55, 4.95, 23.65], [6.03, 5.2, 22.85], [6.46, 2.87, 24.63], [2.08, 5.13, 22.79], [3.32, 2.66, 23.89], [2.0, 0.11, 23.54], [2.68, 0.1, 22.86], [3.11, 1.85, 23.37], [0.28, 2.06, 24.66], [5.24, 0.02, 23.93], [3.24, 4.52, 51.04], [2.05, 6.47, 50.67], [0.86, 0.63, 51.04], [5.37, 4.58, 48.1], [2.05, 6.52, 48.15], [3.2, 4.58, 46.58], [6.45, 6.52, 46.64], [4.26, 6.52, 45.1], [0.91, 0.68, 45.1], [4.27, 6.52, 42.36], [3.15, 4.57, 42.36], [5.39, 4.57, 42.36], [0.92, 0.68, 42.36], [6.5, 6.52, 42.36], [2.04, 6.52, 42.36], [4.26, 6.52, 39.62], [0.92, 0.68, 39.62], [3.15, 4.58, 38.11], [6.5, 6.52, 38.11], [5.39, 4.58, 36.6], [2.04, 6.52, 36.6], [5.38, 4.57, 33.86], [3.15, 4.57, 33.86], [4.27, 6.52, 33.86], [2.03, 6.52, 33.86], [6.5, 6.52, 33.86], [0.92, 0.68, 33.86], [5.45, 4.52, 31.12], [2.03, 6.54, 31.15], [3.16, 4.53, 29.72], [6.5, 6.51, 29.63], [4.26, 6.47, 28.18], [0.96, 0.61, 27.97], [2.15, 2.38, 25.72], [0.9, 7.0, 24.83], [3.2, 0.48, 25.73], [3.24, 0.63, 51.04], [2.05, 2.57, 50.67], [0.86, 4.53, 51.04], [5.37, 0.68, 48.1], [2.05, 2.63, 48.15], [3.2, 0.68, 46.58], [6.45, 2.63, 46.64], [4.26, 2.63, 45.1], [0.91, 4.58, 45.1], [4.27, 2.63, 42.36], [3.15, 0.68, 42.36], [5.39, 0.68, 42.36], [0.92, 4.57, 42.36], [6.5, 2.63, 42.36], [2.04, 2.63, 42.36], [4.26, 2.63, 39.62], [0.92, 4.57, 39.62], [3.15, 0.68, 38.11], [6.5, 2.63, 38.11], [5.39, 0.68, 36.6], [2.04, 2.63, 36.6], [5.38, 0.68, 33.86], [3.15, 0.68, 33.86], [4.27, 2.63, 33.86], [2.03, 2.63, 33.86], [6.5, 2.63, 33.86], [0.92, 4.57, 33.86], [5.42, 0.71, 31.09], [1.95, 2.58, 31.11], [3.16, 0.69, 29.61], [6.46, 2.61, 29.46], [4.16, 2.66, 28.02], [0.97, 4.6, 28.11], [2.28, 6.34, 26.3], [1.66, 4.46, 25.32], [3.81, 5.8, 24.89]], "largest_force_eV_per_A": 0.075}, "notes_on_the_results": {"warnings": ["In the slab of YSF, the elements' potentials have shifted from the bulk's by amounts that differ by 0.84 eV, and their mean places its edges.", "YSF's bare levels, and so the dipole, are those of its partly filled plane, and may be far from a real surface's. So may the line-up, where the crystals hardly bond.", "The joined cell has rearranged, moving an atom of H in BaO₂H₂ by 2.2 Å and an atom of F in YSF by 3.7 Å, and another search could end elsewhere.", "The crystals have begun to react or mix, and the values include that. These atoms have lost at least half of their shortest bonds to their own crystal, and are bonded to the other: 1 Y of YSF (from F to O).", "Alone, the slab of BaO₂H₂ has rearranged, moving an atom of H by 1.6 Å, much as in the joined cell. Its bare levels are that slab's, and the work is measured against it.", "Alone, the slab of YSF has rearranged, moving an atom of F by 2.6 Å. Its bare levels are that slab's, and the work is measured against it."]}, "run_times": ["structure search with the learned potential PET-MAD and D3 (152 atoms): 368 s on 16 vCPUs (AMD EPYC).", "r²SCAN+rVV10 potentials and edges of a bulk crystal in our DFT code, 2 runs (12 to 40 atoms): 7 to 20 s each on 16 vCPUs (AMD EPYC).", "HSE06 band edges of a bulk crystal in our DFT code (40 atoms): 34 s on 60 vCPUs (Intel Xeon).", "HSE06 band edges of a bulk crystal in our DFT code (12 atoms): 9 s on 16 vCPUs (AMD EPYC).", "r²SCAN+rVV10 relaxation of a slab in our DFT code, 3 runs (72 to 152 atoms): 55 to 672 s each on 16 vCPUs (Intel Xeon).", "r²SCAN+rVV10 single point of a slab in our DFT code, 3 runs (72 to 152 atoms): 50 to 126 s each on 16 vCPUs (AMD EPYC, Intel Xeon)."]}